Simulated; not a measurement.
{"property": "ideal shear strength", "host": "BeSe", "host_structure": "zinc-blende", "load": "shear on (1 1 1) along [1 -1 0]", "series": ["Ideal strengths of zinc-blende BeSe", "The ideal strength of zinc-blende crystals in shear on (1 1 1) along [1 -1 0]"], "definition": "The crystal's (1 1 1) planes, whose normal is z, are sheared evenly towards [1 -1 0], which is x, with its atoms and the other five stresses relaxed. The ideal strength is the first peak of the true stress against the engineering strain, along a path that keeps the cell's periodicity and the symmetry that the load leaves. It is an upper bound for a crystal with no defects, and real ones usually fail far below it.", "method": "r²SCAN, PBEsol and RPBE each relaxed the crystal and followed its own path, in VASP 6.6.1 (a patched build), in a cell of 2 atoms with 8,000 k-points and Gaussian smearing of 0.1 eV. All values are from plane waves to 600 eV and the PAW datasets Be and Se_GW. Stresses were corrected for the basis's Pulay stress. An optimiser of ours relaxed whatever the load's symmetry leaves free, until what was left should change the stress by about 1% or 0.02 GPa, though a point, even the peak, can be some 6% high where the crystal is about to give way. The highest point was then nudged, within that symmetry, and relaxed again more tightly. A fall of under 2% or 0.03 GPa isn't counted as a peak. The peak is the highest calculated point, so its strain can be off by half a step, and its stress can be about 2% low. HSE06 is a single point at r²SCAN's peak, on 216 k-points. Its stress is the slope of its energy along that path, with r²SCAN's change to the finer mesh added, so it only estimates its own peak. The runs had no spin. r²SCAN's path was tested near its highest stress, and further back if it was unstable there. The test took the phonons by finite displacements (Phonopy), at the 16 wavevectors of a supercell of 32 atoms with 72 k-points, and long waves in every direction from the elastic constants under that stress. It misses instabilities at other wavevectors, and any that has healed by that strain. Wavevectors are in the conventional cell's reciprocal vectors. Gaps are those on the k-mesh. There is no spin–orbit coupling, zero-point motion or temperature.", "known_errors": "On the cases calculated so far, the main method missed its check against published measurements, most of them taken from abstracts or at second hand: a crystal's lowest limit in shear differed from the stress at an indenter's first pop-in by 38% (1.9 GPa) at the median of 22 crystals, and was the higher in 12, and the order was right in 83% of the pairs whose measurements differ by over 30%. In a sample of cases, a finer k-mesh with less smearing moved most peaks by under 1%, but several metals' by up to 7%. Where a curve pauses, the mesh can also decide whether that pause counts as the first peak, and so change the value severalfold. Single points in a second code, our DFT code, on the same structures gave most peak stresses within 2%, and all over 1 GPa within 6%. Where PBEsol's peak was estimated in the same way as HSE06's, as a test, it missed that functional's own by 1% at the median, but by over 10% in a few cases.", "peak_stress_GPa": {"r2SCAN": 10.5, "PBEsol": 9.55, "RPBE": 9.64, "HSE06": 10.6}, "agreement": "The methods span 1.05 GPa, or 10% of their mean size.", "strain_at_the_peak_percent": {"r2SCAN": 36.8, "PBEsol": 38.5, "RPBE": 35.0}, "how_the_path_ends": {"r2SCAN, PBEsol and RPBE": "The stress passes through a smooth peak."}, "earlier_instability": "In r²SCAN no tested phonon or long wave is clearly unstable at a strain of 35.0%, where the stress is 99% of its highest.", "peak_stress_over_modulus_under_this_load_r2SCAN": 0.223, "unstrained_crystal": {"space_group": "F-43m (216)", "conventional_cell_to_which_the_indices_refer": {"r2SCAN": {"a_ang": 5.167}, "PBEsol": {"a_ang": 5.135}, "RPBE": {"a_ang": 5.227}}, "modulus_under_this_load_from_the_elastic_constants_r2SCAN_GPa": 47, "the_same_from_a_parabola_through_the_path's_first_three_points_r2SCAN_GPa": 47, "structure_r2SCAN": {"cell_ang": [[-1.827, -1.055, 2.983], [1.827, -1.055, 2.983], [0.0, 2.11, 2.983]], "atoms_ang": ["Be 0.000 0.000 0.000", "Se 0.000 0.000 2.238"]}}, "path_r2SCAN": {"columns": ["strain_percent", "stress_GPa", "energy_meV_per_atom", "volume_change_percent", "strain_along_z_percent", "the_Be–Se_bond_that_stretches_most_ang", "gap_eV"], "rows": ["0.0 | 0.0 | 0.0 | 0.0 | 0.0 | 2.238 | 3.13", "1.4 | 0.66 | 0.5 | 0.0 | 0.0 | 2.238 | 3.04", "3.5 | 1.65 | 3.1 | 0.0 | 0.0 | 2.239 | 2.9", "7.0 | 3.23 | 12.4 | 0.0 | 0.1 | 2.244 | 2.67", "10.5 | 4.69 | 27.4 | 0.0 | 0.3 | 2.251 | 2.45", "14.0 | 6.01 | 48.0 | -0.1 | 0.5 | 2.261 | 2.24", "17.5 | 7.16 | 73.4 | -0.2 | 0.6 | 2.274 | 2.03", "21.0 | 8.11 | 103.2 | -0.3 | 0.8 | 2.289 | 1.85", "24.5 | 8.92 | 136.5 | -0.5 | 0.9 | 2.306 | 1.68", "28.0 | 9.58 | 172.9 | -0.8 | 0.9 | 2.327 | 1.52", "31.5 | 10.1 | 211.5 | -1.1 | 1.0 | 2.351 | 1.37", "35.0 | 10.5 | 251.5 | -1.3 | 1.1 | 2.383 | 1.24", "36.8 | 10.5 | 272.4 | -1.3 | 1.4 | 2.416 | 1.19", "38.5 | 10.5 | 291.9 | -1.3 | 1.6 | 2.45 | 1.14", "39.4 | 10.3 | 301.7 | -1.0 | 2.0 | 2.486 | 1.14"]}, "tests_of_stability_r2SCAN": {"columns": ["strain_percent", "lowest_phonon", "stiffness_of_the_softest_long_wave_GPa"], "rows": ["35.0 | 2.69 THz at q = (0, 0.5, -0.5) | 5.1"]}, "path_PBEsol_strain_percent_and_stress_GPa": "0.0 0.0; 1.4 0.63; 3.5 1.56; 7.0 3.06; 10.5 4.44; 14.0 5.68; 17.5 6.73; 21.0 7.59; 24.5 8.29; 28.0 8.83; 31.5 9.23; 35.0 9.49; 38.5 9.55; 42.0 9.32", "path_RPBE_strain_percent_and_stress_GPa": "0.0 0.0; 1.4 0.62; 3.5 1.54; 7.0 3.02; 10.5 4.4; 14.0 5.65; 17.5 6.73; 21.0 7.65; 24.5 8.39; 28.0 8.98; 31.5 9.41; 35.0 9.64; 38.5 9.5", "at_the_highest_stress_r2SCAN": {"space_group": "P1 (1)", "stresses_xx_yy_zz_yz_xz_xy_GPa_tension_positive": [-0.01, -0.02, 0.01, -0.01, 10.5, 0.0], "bonds_in_the_cell_with_their_lengths_unstrained_and_here_ang": ["1 Be–Se: 2.24 to 2.42", "1 Be–Se: 2.24 to 2.34", "1 Be–Se: 2.24 to 2.22", "1 Be–Se: 2.24 to 2.18"], "structure": {"cell_ang": [[-0.732, -1.475, 3.024], [2.77, -1.475, 3.024], [1.256, 1.739, 3.024]], "atoms_ang": ["Be -0.047 0.000 0.027", "Se 0.870 -0.303 2.241"]}}, "gaps_there_on_HSE06's_mesh_eV": {"HSE06": 1.51, "r2SCAN": 1.18}, "run_times": ["r²SCAN relaxation of the crystal, in VASP (2 atoms): 101 s on 16 vCPUs (AMD EPYC).", "r²SCAN relaxations along the path, in VASP, 7 runs (2 atoms): 1,430 to 2,638 s each on 16 vCPUs (AMD EPYC, Intel Xeon).", "HSE06 single point at the peak, in VASP (2 atoms): 126 s on 32 vCPUs (AMD EPYC).", "r²SCAN single point at the peak, in VASP (2 atoms): 18 s on 16 vCPUs (AMD EPYC).", "r²SCAN phonons and stiffness of the unstrained crystal, in VASP (32 atoms): 824 s on 32 vCPUs (Intel Xeon).", "r²SCAN phonons and stiffness of the strained crystal, in VASP (32 atoms): 3,660 s on 32 vCPUs (Intel Xeon).", "PBEsol relaxation of the crystal, in VASP (2 atoms): 18 s on 16 vCPUs (Intel Xeon).", "PBEsol relaxations along the path, in VASP, 2 runs (2 atoms): 757 to 1,255 s each on 16 vCPUs (AMD EPYC, Intel Xeon).", "RPBE relaxation of the crystal, in VASP (2 atoms): 14 s on 16 vCPUs (AMD EPYC).", "RPBE relaxations along the path, in VASP, 3 runs (2 atoms): 372 to 1,380 s each on 16 vCPUs (AMD EPYC)."]}